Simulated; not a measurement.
{"subject": "The ideal tensile strength of the Σ9 (114)[1-10] symmetric tilt boundary of Mo (bcc), with B as an interstitial", "series": ["Tensile strength of the Σ9 (114)[1-10] symmetric tilt boundary of Mo (bcc) with guests, at 4.7 atoms per nm²", "Tensile strength of grain boundaries of Mo (bcc) with B"], "method": "Plane-wave PAW DFT in VASP 6.6.1 (our patched build, which its runs name), at 0 K, without vibrations or spin–orbit coupling. A periodic bicrystal is stretched along its boundaries' normal, with its width held at the bulk's and no shear strain, and its atoms are relaxed at each step. The strength is the highest normal stress on that path. r²SCAN, PBEsol and RPBE each have a path of their own, on their own lattice and with their own random shaking. The cell is too small for a crack or a dislocation to start locally, so this is an ideal strength, far above a real one. The cell has 36 sites, is 4.5 Å across at its narrowest, and has two equivalent boundaries about 14 Å apart. Their starting form was proposed by a search on potentials, relaxed by DFT in our DFT code, and scaled to VASP's lattice. Strains count from that clean cell's height. Each boundary has one B atom for every 0.21 nm², started at the site that was lowest for it in a wider cell, though another may be lower at this coverage. Whether so much would gather there isn't tested. A large guest's path starts compressed, and that of a small one on a site may start stretched. The clean boundary is pulled in the same cell, which may be wider than its smallest repeat, and so weaker. The steps are of 3% strain, until the stress has fallen by a fifth, or for three steps after its highest. Two more, of 1.5% and 0.75%, then start from the highest point so far. Each step's start is shaken by 0.02 Å, and relaxed without symmetry, by an optimiser of ours, to 0.008 eV/Å, or until its stress is 30% under the highest. So a stress that is marked as not fully relaxed shows only where we stopped, and might have fallen to nothing. No test for saddles follows, and the highest point usually lies slightly past an instability. The datasets are B and Mo_sv, the cutoff is 450 eV, and the Gaussian smearing is 0.15 eV. The bicrystal's mesh is 7×6×1. Stresses are corrected for the basis's own (Pulay) stress, which was found from the bulk's energies, and is +0.2 GPa in r²SCAN. The k-points that are listed for the lattice's runs are counted before the crystal's symmetry reduced them. The paths have no spin. r²SCAN's highest point is also solved from a start with parallel moments on its transition metals, though a rough first run in PBEsol can remove weak ones.", "known_errors": "In our tests, other shaking and a finer k-mesh changed 15 strengths of six boundaries by a median 2%, but one by over 10% (Cu with Bi), and moved Cu's stresses before the peak by up to 9% of its strength, and Al's by about 5%. Merely rerunning an Ir boundary that rearranges changed its strength by up to 12%. Doubling the cell's narrow side lowered the strength of Mo's Σ5 (310) by 11%, and made the Σ3 (111) of Mo and W give way sooner too, but didn't change that of NiAl's Σ5 (310). A second code, our DFT code, with the unstretched cell's height and shear relaxed, gave seven r²SCAN strengths from 5% lower to 0.5% higher. ", "lab_check": "This sort passed its lab check, of the sign of a guest's effect in metals, but with no margin. By the median of two or three boundaries, r²SCAN had the right sign for 36 of 37 pairs of guest and metal that mechanical tests find embrittled, and for 4 of 6 that they find strengthened. Three of those six changes are within 2% of zero, and it wrongly has Th weaken Ir by about 30%. Two more pairs had too few values. Most of the measurements are loose, and the strengths' sizes are unchecked.", "the_clean_boundary": {"strain_percent_and_stress_GPa": {"r²SCAN": [[0.0, 0.1], [3.0, 9.8], [6.0, 17.8], [9.0, 23.9], [12.0, 27.4], [12.75, 15.8, "not fully relaxed"], [13.5, 19.1, "not fully relaxed"], [15.0, 14.6, "not fully relaxed"]], "PBEsol": [[0.0, 0.2], [3.0, 10.2], [6.0, 18.5], [9.0, 24.8], [12.0, 29.0], [13.5, 29.6], [14.25, 20.3, "not fully relaxed"], [15.0, 14.4, "not fully relaxed"]], "RPBE": [[0.0, -0.3], [3.0, 8.6], [6.0, 16.0], [9.0, 21.6], [12.0, 24.8], [12.75, 24.6], [13.5, 16.9, "not fully relaxed"], [15.0, 15.5, "not fully relaxed"]]}, "strength_GPa": {"r²SCAN": 27.4, "PBEsol": 29.6, "RPBE": 24.8}, "r²SCAN_at_the_highest_stress": {"mean_sideways_stress_GPa": 14.5, "shear_stress_on_the_plane_GPa": 0.0}, "r²SCAN_structures": {"most_stretched_bond": {"atoms": "Mo–Mo", "length_A": {"at_0_percent": 3.12, "at_the_highest_stress": 3.89}, "its_nearer_atom_from_a_boundary_A": 0.3}, "roomiest_hole": {"at_0_percent": {"radius_to_the_nearest_nucleus_A": 2.1, "that_atom's_first_distance_from_a_boundary_A": 1}, "at_the_highest_stress": {"radius_to_the_nearest_nucleus_A": 2.4, "that_atom's_first_distance_from_a_boundary_A": 0}, "at_15_percent_not_fully_relaxed": {"radius_to_the_nearest_nucleus_A": 2.8, "that_atom's_first_distance_from_a_boundary_A": 3}}, "largest_sideways_slip_between_neighbours_A": {"at_the_highest_stress": 0.2, "at_15_percent_not_fully_relaxed": 0.6}}}, "the_boundary_with_B": {"strain_percent_and_stress_GPa": {"r²SCAN": [[0.0, -5.9], [3.0, 6.8], [6.0, 17.0], [9.0, 25.0], [12.0, 31.1], [15.0, 35.3], [18.0, 38.1], [21.0, 40.0], [21.75, 40.4], [22.5, 26.2, "not fully relaxed"], [24.0, 27.5, "not fully relaxed"]], "PBEsol": [[0.0, -6.1], [3.0, 6.7], [6.0, 17.2], [9.0, 25.3], [12.0, 31.5], [15.0, 35.9], [18.0, 38.7], [21.0, 40.7], [24.0, 41.8], [24.75, 41.9], [25.5, 27.7, "not fully relaxed"], [27.0, 27.8, "not fully relaxed"]], "RPBE": [[0.0, -5.5], [3.0, 6.0], [6.0, 15.3], [9.0, 22.6], [12.0, 28.0], [15.0, 31.8], [18.0, 34.2], [21.0, 35.8], [22.5, 36.2], [23.25, 36.3], [24.0, 24.5, "not fully relaxed"]]}, "strength_GPa": {"r²SCAN": 40.4, "PBEsol": 41.9, "RPBE": 36.3}, "r²SCAN_at_the_highest_stress": {"mean_sideways_stress_GPa": 24.2, "shear_stress_on_the_plane_GPa": 0.0}, "r²SCAN_structures": {"most_stretched_bond": {"atoms": "Mo–Mo", "length_A": {"at_0_percent": 3.16, "at_the_highest_stress": 3.82}, "its_nearer_atom_from_a_boundary_A": 0.1}, "roomiest_hole": {"at_0_percent": {"radius_to_the_nearest_nucleus_A": 1.9, "that_atom's_first_distance_from_a_boundary_A": 0}, "at_the_highest_stress": {"radius_to_the_nearest_nucleus_A": 2.2, "that_atom's_first_distance_from_a_boundary_A": 3}, "at_24_percent_not_fully_relaxed": {"radius_to_the_nearest_nucleus_A": 3.4, "that_atom's_first_distance_from_a_boundary_A": 1}}, "largest_sideways_slip_between_neighbours_A": {"at_the_highest_stress": 0.2, "at_24_percent_not_fully_relaxed": 0.9}}}, "result": {"strength_GPa": {"r²SCAN": 40.4, "PBEsol": 41.9, "RPBE": 36.3}, "change_from_the_clean_boundary_percent": {"r²SCAN": 47.5, "PBEsol": 41.5, "RPBE": 46.6}, "agreement": "The methods span 13% of the highest strength. In r²SCAN, PBEsol and RPBE it's stronger than the clean boundary."}, "structure": {"about": "The bicrystal at its highest stress, relaxed in r²SCAN, in Cartesian Å. Its boundaries began near 0.5 and 0.0 of its height.", "cell": [[4.462, 0.0, 0.0], [-2.231, 4.733, 0.0], [0.0, 0.0, 33.277]], "atoms": ["Mo 1.12 3.45 0.12", "Mo 1.12 0.80 0.10", "Mo -1.11 2.73 1.77", "Mo 3.35 0.22 2.70", "Mo 1.12 2.33 3.57", "Mo 1.12 -0.21 4.44", "Mo 3.35 1.90 5.39", "Mo 1.12 4.09 6.22", "Mo 1.12 1.49 7.14", "Mo -1.11 3.67 7.97", "Mo 3.35 1.05 8.93", "Mo 1.12 3.24 9.76", "Mo 1.12 0.64 10.68", "Mo -1.11 2.83 11.51", "Mo 3.35 0.20 12.46", "Mo 1.12 2.40 13.33", "Mo -1.11 4.51 14.21", "Mo 3.35 2.00 15.14", "Mo 1.12 1.29 16.80", "Mo 1.12 3.93 16.83", "Mo 3.35 1.99 18.41", "Mo -1.11 4.52 19.36", "Mo 1.12 2.40 20.21", "Mo 1.12 4.95 21.09", "Mo -1.11 2.83 22.03", "Mo 1.12 0.65 22.86", "Mo 1.12 3.25 23.78", "Mo 3.35 1.06 24.61", "Mo -1.11 3.68 25.57", "Mo 1.12 1.49 26.40", "Mo 1.12 4.09 27.32", "Mo 3.35 1.90 28.15", "Mo -1.11 4.52 29.09", "Mo 1.12 2.33 29.97", "Mo 3.35 0.22 30.83", "Mo -1.11 2.74 31.77", "B -1.11 3.76 16.79", "B 3.35 0.97 0.12"]}, "run_times": ["r²SCAN stresses of the perfect crystal, for its lattice, in VASP (1 atoms): 109 s on 16 vCPUs (AMD EPYC).", "PBEsol stresses of the perfect crystal, for its lattice, in VASP (1 atoms): 48 s on 16 vCPUs (AMD EPYC).", "RPBE stresses of the perfect crystal, for its lattice, in VASP (1 atoms): 51 s on 16 vCPUs (AMD EPYC).", "r²SCAN relaxation in VASP, 19 runs (36 to 38 atoms): 879 to 5,153 s each on 32 vCPUs (AMD EPYC, Intel Xeon).", "r²SCAN single point from other starting moments in VASP, 2 runs (36 to 38 atoms): 915 to 1,116 s each on 32 vCPUs (AMD EPYC, Intel Xeon).", "PBEsol relaxation in VASP, 20 runs (36 to 38 atoms): 539 to 3,855 s each on 32 vCPUs (AMD EPYC, Intel Xeon).", "RPBE relaxation in VASP, 19 runs (36 to 38 atoms): 558 to 3,324 s each on 32 vCPUs (AMD EPYC, Intel Xeon)."]}